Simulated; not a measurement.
{"property": "how strain changes a point defect's energies", "host": "rutile SnO2", "formula": "SnO2", "defect": "Os on a site of Sn", "symbol": "Os_Sn", "method": "Plane-wave PAW DFT, in a supercell of 120 sites with one k-point away from Γ, Gaussian smearing of 0.01 eV and no symmetry, at 0 K and without vibrations, dispersion or spin–orbit coupling. Each charge starts from its own lowest site, structure and spin, which a search of many sites, rebonded shapes and random moves had found in r²SCAN and HSE06, without strain. HSE06 relaxed the atoms to 0.005 eV/Å without strain, and to 0.01 at each strain of the series. DD-r²SCAN and r²SCAN each moved the atoms again, without strain. Each method has its own lattice and elastic constants, and its cutoff's middle is 510 eV in HSE06, 570 eV in DD-r²SCAN and 570 eV in r²SCAN. DD-r²SCAN is a dielectric-dependent global hybrid on r²SCAN, whose 24.3% of exact exchange is the inverse of r²SCAN's optical permittivity. G₀W₀ gives only the slope of the host's gap, on r²SCAN's orbitals and lattice and among 4×4×4 k-points, and warned that its gap or screening isn't converged. Each relaxed cell was searched for lower electronic states, with an open shell's net spin held. A strained one starts from the unstrained structure and magnetic order, so another form may come lower under strain. Dipoles come from the stress less the perfect supercell's, averaged over the defect's own symmetry. Charged formation energies have Kumagai and Oba's correction, with r²SCAN's static permittivity and its slope in the strain. Their dipoles take the band edge's own slope, in place of the program's estimated offset.", "known_error": "Against measurements, and as a share of their mean size, HSE06 missed the volumes of 12 dopants in Si, Ge, GaAs and diamond by 20% on average, the pressure shifts of 16 levels in Si, Ge, GaAs and InP by 19%, and the traceless dipoles of 6 defects in Si and diamond by 26%, with every clear sign right. Most of those levels' shifts are largely the band's own. No other host was checked, and so no oxide or nitride.", "definitions": "Strain and stress are positive in tension. The conventional cell's a lies along x and its b in the plane of x and y, and tensors are listed as xx, yy, zz, yz, xz and xy. The elastic dipole is minus the formation energy's slope in the strain, with the atoms' chemical potentials fixed. The relaxation volume is that energy's slope in the pressure, where 1 Å³ is 6.24 meV/GPa. It's the crystal's change of volume at a fixed number of sites. An atom's listed neighbours are only its nearest, and may leave out bonds that are over about a tenth longer. A charged defect's values depend on where its electrons go, and have the Fermi level tied to the valence band's top unless they name the conduction band. Where a strain splits either edge, dipoles and slopes take its mean, while the series takes the highest valence state and the lowest conduction one. Under biaxial strain the crystal is a film on the named plane with a free face, and under uniaxial stress a bar along the named direction with free sides, both by linear elasticity. The values hold only for the printed form and its copies under the host's symmetry. Any form on an unlike site or along an unlike bond wasn't strained, though it can lie close in energy and have slopes of the other sign.", "notes": ["By the search it can also take the charge +3, at which it wasn't strained.", "All the methods share a supercell and k-point that needn't have the host's symmetry. Where an unpaired electron has nearly equal orbitals to choose from, that can pick one or turn the dipole."], "host_crystal": {"space_group": "P4_2/mnm", "a_b_c_Å": {"HSE06": [4.755, 4.755, 3.188], "DD-r²SCAN": [4.721, 4.721, 3.172], "r²SCAN": [4.76, 4.76, 3.201]}, "volume_per_atom_Å3": {"HSE06": 12.01, "DD-r²SCAN": 11.78, "r²SCAN": 12.08}, "bulk_modulus_GPa": {"HSE06": 206, "DD-r²SCAN": 227, "r²SCAN": 203}, "elastic_constants_in_HSE06_GPa": {"C11": 259, "C12": 173, "C13": 155, "C33": 454, "C44": 101, "C66": 206}, "band_gap_eV": {"HSE06": 2.94, "DD-r²SCAN": 4.32, "r²SCAN": 1.78}, "gap_under_pressure_meV_per_GPa": {"HSE06": 55.0, "DD-r²SCAN": 53.7, "r²SCAN": 53.5, "G₀W₀": 69.0}, "dipole_to_add_per_unit_charge_for_the_conduction_band_in_HSE06_eV": [10.5, 10.5, 15.2, 0.0, 0.0, 0.0]}, "states": [{"charge": 2, "net_spin_μB": 0, "structure_in_HSE06": {"point_group_within_0.1_Å": "mmm", "in_words": "One Os has 6 O at 1.83 to 1.95 Å, and lies on a site of Sn, which in the perfect crystal has 6 neighbours at a mean 2.06 Å.", "nearest_atoms_Å": ["Os 0.00 0.00 0.00", "O -1.29 -1.29 0.00", "O 1.29 1.29 0.00", "O -0.88 0.88 1.51", "O 0.88 -0.88 -1.51", "O 0.88 -0.87 1.51", "O -0.88 0.87 -1.51"]}, "Bader_charges_and_volumes_in_HSE06": "Os +2.67 e and 10.1 Å³; the perfect host's O -1.32 e and 13.1 Å³; the perfect host's Sn +2.64 e and 9.8 Å³", "elastic_dipole_eV": {"HSE06": [-7.7, -7.7, -1.3, 0.0, 0.0, 0.1], "DD-r²SCAN": [-8.2, -8.2, -2.4, 0.0, 0.0, -1.2], "r²SCAN": [-7.5, -7.5, -1.1, 0.0, 0.0, -0.5]}, "relaxation_volume_Å3": {"HSE06": -5.1, "DD-r²SCAN": -5.0, "r²SCAN": -5.0}, "relaxation_volume_with_the_Fermi_level_at_the_conduction_band_Å3": {"HSE06": 12.5, "DD-r²SCAN": 12.2, "r²SCAN": 12.1}, "slopes_of_the_formation_energy": {"meV_per_%_of_biaxial_strain": {"(0 0 1)": {"HSE06": 144, "DD-r²SCAN": 147, "r²SCAN": 142}}, "meV_per_%_of_strain_under_uniaxial_stress": {"[1 0 0]": {"HSE06": 30, "DD-r²SCAN": 29, "r²SCAN": 28}}}}, {"charge": 1, "net_spin_μB": 3, "structure_in_HSE06": {"point_group_within_0.04_Å": "mmm", "in_words": "One Os has 6 O at 1.96 to 1.98 Å, and lies on a site of Sn, which in the perfect crystal has 6 neighbours at a mean 2.06 Å. The largest moments, in μB, are 2.11 on Os, 0.12 on O, 0.12 on O and 0.12 on O.", "nearest_atoms_Å": ["Os 0.00 0.00 0.00", "O -0.89 0.89 1.50", "O 0.89 -0.89 -1.50", "O 0.89 -0.89 1.50", "O -0.89 0.89 -1.50", "O -1.40 -1.40 0.00", "O 1.40 1.40 0.00"]}, "Bader_charges_and_volumes_in_HSE06": "Os +2.51 e and 10.8 Å³", "elastic_dipole_eV": {"HSE06": [-5.8, -5.8, -6.1, 0.0, 0.0, -2.6], "DD-r²SCAN": [-6.0, -6.0, -6.0, 0.0, 0.0, -2.5], "r²SCAN": [-5.6, -5.6, -5.5, 0.0, 0.0, -2.4]}, "relaxation_volume_Å3": {"HSE06": -4.6, "DD-r²SCAN": -4.3, "r²SCAN": -4.4}, "relaxation_volume_with_the_Fermi_level_at_the_conduction_band_Å3": {"HSE06": 4.2, "DD-r²SCAN": 4.4, "r²SCAN": 4.2}, "slopes_of_the_formation_energy": {"meV_per_%_of_biaxial_strain": {"(0 0 1)": {"HSE06": 74, "DD-r²SCAN": 79, "r²SCAN": 73}}, "meV_per_%_of_strain_under_uniaxial_stress": {"[1 0 0]": {"HSE06": 16, "DD-r²SCAN": 16, "r²SCAN": 15}}}}, {"charge": 0, "net_spin_μB": 2, "structure_in_HSE06": {"point_group_within_0.04_Å": "mmm", "in_words": "One Os has 6 O at 1.99 to 2.02 Å, and lies on a site of Sn, which in the perfect crystal has 6 neighbours at a mean 2.06 Å. The largest moments, in μB, are 1.50 on Os.", "nearest_atoms_Å": ["Os 0.00 0.00 0.00", "O -1.41 -1.41 0.00", "O 1.41 1.41 0.00", "O -0.90 0.90 1.57", "O 0.90 -0.90 -1.57", "O 0.90 -0.90 1.57", "O -0.90 0.90 -1.57"]}, "Bader_charges_and_volumes_in_HSE06": "Os +2.15 e and 12.0 Å³", "elastic_dipole_eV": {"HSE06": [-5.1, -5.1, -2.3, 0.0, 0.0, 0.3], "DD-r²SCAN": [-5.1, -5.1, -2.0, 0.0, 0.0, 0.3], "r²SCAN": [-4.7, -4.7, -1.6, 0.0, 0.0, 0.4]}, "relaxation_volume_Å3": {"HSE06": -3.6, "DD-r²SCAN": -3.2, "r²SCAN": -3.3}, "slopes_of_the_formation_energy": {"meV_per_%_of_biaxial_strain": {"(0 0 1)": {"HSE06": 86, "DD-r²SCAN": 87, "r²SCAN": 83}}, "meV_per_%_of_strain_under_uniaxial_stress": {"[1 0 0]": {"HSE06": 18, "DD-r²SCAN": 17, "r²SCAN": 17}}}}], "levels": [{"transition": "(+2/+1)", "above_the_valence_band_eV": {"HSE06": 0.92, "DD-r²SCAN": 1.07, "r²SCAN": 0.4}, "growth_of_its_distance_from_the_valence_band_meV_per_GPa": {"HSE06": 4, "DD-r²SCAN": 5, "r²SCAN": 4}, "growth_of_its_distance_from_the_conduction_band_meV_per_GPa": {"HSE06": 52, "DD-r²SCAN": 49, "r²SCAN": 50}}, {"transition": "(+1/0)", "above_the_valence_band_eV": {"HSE06": 2.17, "DD-r²SCAN": 2.75, "r²SCAN": 1.45}, "growth_of_its_distance_from_the_valence_band_meV_per_GPa": {"HSE06": 6, "DD-r²SCAN": 7, "r²SCAN": 7}, "growth_of_its_distance_from_the_conduction_band_meV_per_GPa": {"HSE06": 49, "DD-r²SCAN": 47, "r²SCAN": 46}}], "agreement_of_the_methods": "Each of the defect's volumes and slopes has 3 methods. Of the 15 that aren't close to zero, they agree on every sign, and their range is a median 6% of the largest size. They agree on the order of the charges' volumes.", "series_in_HSE06": {"hydrostatic_pressure": {"volume_change_%": [-1.5, 0.0, 1.5], "pressure_GPa": [3.22, 0.0, -2.96], "band_gap_eV": [3.117, 2.944, 2.778], "charge_+2": {"change_in_formation_energy_meV": [-98, 0, 89], "the_same_at_the_conduction_band_meV": [247, 0, -244], "mean_distance_from_Os_to_its_6_nearest_O_Å": [1.907, 1.911, 1.916]}, "charge_+1": {"change_in_formation_energy_meV": [-88, 0, 84], "the_same_at_the_conduction_band_meV": [85, 0, -82], "mean_distance_from_Os_to_its_6_nearest_O_Å": [1.959, 1.965, 1.972]}, "charge_0": {"change_in_formation_energy_meV": [-70, 0, 69], "mean_distance_from_Os_to_its_6_nearest_O_Å": [1.999, 2.007, 2.014]}, "(+2/+1)_above_the_valence_band_eV": [0.933, 0.923, 0.919], "(+1/0)_above_the_valence_band_eV": [2.185, 2.167, 2.152]}, "biaxial_strain_on_(0 0 1)": {"strain_%": [-2.0, -1.0, 0.0, 1.0, 2.0], "stress_GPa": [-6.99, -3.38, 0.0, 3.14, 6.02], "volume_change_per_unit_strain": 1.32, "band_gap_eV": [3.184, 3.058, 2.944, 2.844, 2.76], "rise_of_the_valence_top_beyond_its_mean_slope_meV": [-8, -2, 0, -2, -9], "charge_+2": {"change_in_formation_energy_meV": [-310, -146, 0, 129, 237], "the_same_at_the_conduction_band_meV": [169, 81, 0, -72, -131], "mean_distance_from_Os_to_its_6_nearest_O_Å": [1.906, 1.909, 1.911, 1.914, 1.916]}, "charge_+1": {"change_in_formation_energy_meV": [-160, -76, 0, 68, 128], "the_same_at_the_conduction_band_meV": [80, 38, 0, -32, -57], "mean_distance_from_Os_to_its_6_nearest_O_Å": [1.955, 1.96, 1.965, 1.97, 1.975]}, "charge_0": {"change_in_formation_energy_meV": [-174, -87, 0, 86, 171], "mean_distance_from_Os_to_its_6_nearest_O_Å": [1.995, 2.001, 2.007, 2.012, 2.017]}, "(+2/+1)_above_the_valence_band_eV": [1.074, 0.994, 0.923, 0.863, 0.813], "(+1/0)_above_the_valence_band_eV": [2.153, 2.157, 2.167, 2.185, 2.211]}, "uniaxial_stress_along_[1 0 0]": {"strain_%": [-1.0, 0.0, 1.0], "stress_GPa": [-1.34, 0.0, 1.36], "volume_change_per_unit_strain": 0.27, "band_gap_eV": [2.968, 2.944, 2.923], "charge_+2": {"change_in_formation_energy_meV": [-34, 0, 24], "the_same_at_the_conduction_band_meV": [14, 0, -18], "mean_distance_from_Os_to_its_6_nearest_O_Å": [1.911, 1.911, 1.912]}, "charge_+1": {"change_in_formation_energy_meV": [-18, 0, 13], "the_same_at_the_conduction_band_meV": [6, 0, -9], "mean_distance_from_Os_to_its_6_nearest_O_Å": [1.964, 1.965, 1.966]}, "charge_0": {"change_in_formation_energy_meV": [-18, 0, 18], "mean_distance_from_Os_to_its_6_nearest_O_Å": [2.005, 2.007, 2.008]}, "(+2/+1)_above_the_valence_band_eV": [0.939, 0.923, 0.912], "(+1/0)_above_the_valence_band_eV": [2.167, 2.167, 2.173]}}, "run_times": ["HSE06 relaxation and search for lower states of the perfect supercell, in the DFT code (120 atoms): 27 s on one H200.", "HSE06 relaxation and search for lower states, in the DFT code, 3 runs (120 atoms): 27 to 48 s each on one H100.", "HSE06 relaxations and searches for lower states under strain of the perfect supercell, in the DFT code, 2 runs (120 atoms): 42 to 43 s each on one H200.", "HSE06 relaxations and searches for lower states under strain of the perfect supercell, in the DFT code (120 atoms): 67 s on one H100.", "HSE06 relaxations and searches for lower states under strain, in the DFT code, 3 runs (120 atoms): 141 to 385 s each on one H100.", "DD-r²SCAN relaxation and search for lower states of the perfect supercell, in the DFT code (120 atoms): 31 s on one H200.", "DD-r²SCAN relaxation and search for lower states, in the DFT code, 3 runs (120 atoms): 30 to 139 s each on one H100.", "r²SCAN relaxation and search for lower states of the perfect supercell, in the DFT code (120 atoms): 69 s on 8 vCPUs (AMD EPYC).", "r²SCAN relaxation and search for lower states, in the DFT code, 3 runs (120 atoms): 202 to 1,666 s each on 8 vCPUs (AMD EPYC 9755)."]}